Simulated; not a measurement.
{"material": "Fm-3m Al(110) on P2₁/c Pb₂O₃(100)", "family": "metals on semiconductors and insulators", "design": {"substrate": "Pb2O3", "film": "Al", "fit": 1}, "method": "One abrupt interface between two stoichiometric slabs in vacuum, at 0 K, with the film strained to the substrate. Indices are on the axes of each space group's standard setting. Each crystal was relaxed beforehand in r²SCAN+rVV10 in VASP. The learned potential PET-MAD ranked its faces and endings, and with D3 chose the arrangement, and but for magnetic metals and some other magnets set the film's thinning and inner displacements and each slab's far face, which DFT holds as they are. r²SCAN+rVV10 in our DFT code (PAW, 480 eV, dipole correction) relaxed up to 6 Å on each side of the interface, and the same atoms of each slab alone, for up to three pairs of endings. The values are those of the pair with the highest work of separation less the cost of its two cuts, which is the potential's less what the bare slabs gain in DFT. Band edges are those of the unstrained bulk crystals in HSE06, plus any spin–orbit shift from r²SCAN in VASP, lined up by the atoms' potentials in each slab's middle, and followed to the interface along any field there.", "check_against_measurements": {"summary": "The barriers were compared with published measurements on 249 pairs, whatever face was measured and with a pair's two barriers related by its measured gap, and were 0.45 eV off for electrons and 0.53 for holes (root mean square), with the largest misses on wide gaps. Their differences between two substrates under one metal beat predicting none, though for electrons only narrowly without the gaps of over 5 eV, but those between two metals on one substrate didn't: they were 0.44 eV off against 0.38, though 70% of those measured at 0.2 eV or more had the right sign. The works were compared with those of 62 pairs, mostly from liquid drops on ceramics or glass and then raised by 28% (the median by which the solid metals' calculated surface energies exceed their liquids' measured surface tensions), and were 0.76 J/m² too high on average, most of all on nitrides, SiC and diamond, and their differences were worse than predicting none (1.04 against 0.54 J/m²). The dipole is unchecked. Where two metals' barriers were calculated to differ by 0.65 eV or more, the measured difference was typically a third of that, so a ranking of metals is the calculation's, and may not hold in real contacts. The 25 electron barriers that were calculated at 0.6 eV or less, with 1.5 eV or more for holes, were 0.5 eV too low on average. About a fifth of the library was added after this comparison: most of its magnets, ordered alloys and semimetals, every crystal of over 24 atoms, and those with Pr, Nd or a noble gas. Eleven electron barriers with those metals, seven of them Cr's, were then 0.77 eV off, or 0.43 without Cr on BN, which was 2.2 eV too low. Three more were stopped unfinished.", "properties": {"electron barrier": {"bar": "missed, with an error in a change of substrate of 0.63 eV, against a bar of 0.40 and 1.31 for predicting no change", "least_change_taken_as_resolved": "0.65 eV"}, "hole barrier": {"bar": "missed, with an error in a change of substrate of 0.80 eV, against a bar of 0.40 and 1.71 for predicting no change", "least_change_taken_as_resolved": "0.8 eV"}}, "failed": {"a barrier's change between two metals on one substrate": "an error of 0.44 eV, against a bar of 0.40 and 0.38 for predicting no change", "work of separation": "an error in a change of 1.04 J/m², against a bar of 0.45 and 0.54 for predicting no change"}}, "known_limit": "Against measurements of liquid metals on crystals with a gap, this method's works of separation did worse than predicting no change. They are those of ideal, clean faces, and can be many times the measured ones, above all on diamond, SiC and nitrides.", "warnings": ["Nothing tests how far the two crystals would react in time, or whether this interface could be grown. Other faces, endings or oxygen contents can give very different values."], "caution": "Some of these results are doubtful; see the notes after them.", "substrate": {"formula": "Pb2O3", "space_group": "P2_1/c", "lattice_lengths_A": [7.562, 5.659, 7.824], "face": "(100)", "cells_in_the_ending": 1, "outer_planes_before_relaxing": "Pb₂O₂, O₂ at 1.4 Å, Pb₂O₂ at 2.2 Å", "on_the_relaxed_bare_face": "each element's outermost atom lies at a depth of 0.0 Å for Pb and 0.1 Å for O", "hse06_gap_eV": 1.99, "r2scan_rvv10_gap_without_spin_orbit_coupling_eV": 1.41, "spin_orbit_coupling_included": true, "bare_ionisation_energy_eV": 6.08, "bare_electron_affinity_eV": 4.1}, "film": {"formula": "Al", "space_group": "Fm-3m", "lattice_lengths_A": [3.978, 3.978, 3.978], "face": "(110)", "cells_in_the_ending": 1, "outer_planes_before_relaxing": "Al, Al at 1.4 Å, Al at 2.8 Å", "note": "The lattice lengths are the unstrained crystal's, and the bare levels the strained film's.", "bare_work_function_eV": 4.21}, "fit": "4 cells of Al(110) on 1 of Pb₂O₃(100), with [1-10] along [010], in 44.3 Å² and 116 atoms; the film is strained by +0.6% and −1.7% in the plane and +0.9% along its normal", "values": {"electron_barrier_eV": 0.15, "hole_barrier_eV": 1.84, "work_of_separation_J_per_m2": 2.19, "shortest_distance_across_A": 1.75, "interface_dipole_eV": -0.04}, "standard_errors": {"electron_barrier_eV": 0.2, "hole_barrier_eV": 0.2, "interface_dipole_eV": 0.2}, "definitions": {"electron_barrier_eV": "The substrate's conduction edge less the Fermi level.", "hole_barrier_eV": "The Fermi level less the substrate's valence edge.", "work_of_separation_J_per_m2": "The energy to part the interface into two relaxed slabs, with the film still strained.", "shortest_distance_across_A": "The shortest distance between an atom of the substrate and one of the film.", "interface_dipole_eV": "How far joining raises the film's levels against the substrate's, from where a common vacuum level puts them.", "standard_errors": "Rough allowances for tied endings, a field in a slab, charge in r²SCAN's bands or a semimetal's gap on the k-mesh. They aren't statistical, and leave out the method's own error."}, "search": ["the learned potential PET-MAD, with D3's dispersion, relaxed 32 placings, and has a work of separation of 2.40 J/m² for this one", "Pb₂O₃ ends, before relaxing and in one cell of its face, in Pb₂O₂, O₂ at 1.4 Å, Pb₂O₂ at 2.2 Å"], "other_endings": [], "bonding": "shortest distance across 1.75 Å (Al–O, the film's atom first); contacts within 1.17 times their covalent radii and 0.7 Å of both atoms' shortest: Al–O 6.8 per nm² at 1.75–1.78 Å", "structure": {"cell_A": [[5.659, 0.0, 0.0], [0.0, 7.824, 0.0], [0.0, 0.0, 53.76]], "symbols": "Pb Pb O O O O Pb Pb O O O O Pb Pb O O O O Pb Pb Pb Pb O O O O Pb Pb O O O O Pb Pb O O O O Pb Pb Pb Pb O O O O Pb Pb O O O O Pb Pb O O O O Pb Pb Pb Pb O O O O Pb Pb O O O O Pb Pb O O O O Pb Pb Al Al Al Al Al Al Al Al Al Al Al Al Al Al Al Al Al Al Al Al Al Al Al Al Al Al Al Al Al Al Al Al Al Al Al Al", "substrate_atoms": 80, "positions_from_the_learned_potential_A": [[4.27, 6.91, 7.04], [4.22, 3.0, 7.05], [2.29, 7.8, 7.16], [0.54, 3.89, 7.16], [5.07, 1.15, 8.26], [3.42, 5.06, 8.26], [1.41, 4.34, 8.94], [1.42, 0.43, 8.94], [2.55, 2.39, 9.1], [0.28, 6.3, 9.11], [3.2, 7.55, 10.18], [5.29, 3.63, 10.19], [4.22, 5.57, 10.28], [4.27, 1.66, 10.28], [0.56, 0.9, 10.89], [2.26, 4.81, 10.89], [3.55, 2.05, 12.22], [4.94, 5.96, 12.22], [1.36, 2.69, 12.35], [1.47, 6.61, 12.35], [4.3, 4.28, 13.9], [4.19, 0.37, 13.9], [2.11, 4.93, 14.03], [0.72, 1.01, 14.03], [5.14, 6.1, 15.27], [3.35, 2.19, 15.27], [1.44, 1.35, 15.98], [1.39, 5.27, 15.98], [2.45, 7.21, 16.14], [0.38, 3.3, 16.14], [3.21, 4.62, 17.07], [5.28, 0.71, 17.07], [4.22, 2.66, 17.22], [4.27, 6.57, 17.22], [0.52, 5.74, 17.94], [2.31, 1.83, 17.94], [3.55, 6.91, 19.18], [4.94, 3.0, 19.18], [1.36, 7.56, 19.31], [1.47, 3.65, 19.31], [4.3, 1.32, 20.86], [4.19, 5.23, 20.86], [2.11, 1.97, 20.99], [0.72, 5.88, 20.99], [5.14, 3.14, 22.23], [3.35, 7.05, 22.23], [1.44, 6.22, 22.94], [1.39, 2.31, 22.94], [2.45, 4.26, 23.1], [0.38, 0.34, 23.1], [3.21, 1.66, 24.03], [5.28, 5.58, 24.03], [4.22, 7.52, 24.18], [4.27, 3.61, 24.18], [0.52, 2.78, 24.9], [2.31, 6.69, 24.9], [3.55, 3.95, 26.14], [4.94, 0.04, 26.14], [1.36, 4.6, 26.27], [1.47, 0.69, 26.27], [4.3, 6.18, 27.82], [4.19, 2.27, 27.82], [2.11, 6.83, 27.94], [0.72, 2.92, 27.94], [5.0, 0.16, 29.27], [3.45, 3.97, 29.39], [1.47, 3.39, 29.85], [1.28, 7.21, 29.84], [2.23, 1.36, 30.54], [0.36, 5.24, 29.87], [2.94, 6.58, 31.15], [5.32, 2.38, 31.21], [4.37, 4.56, 31.41], [4.16, 0.58, 31.25], [0.33, 7.4, 31.91], [1.91, 3.88, 31.99], [3.49, 0.73, 33.36], [5.27, 4.08, 34.47], [1.19, 1.93, 32.89], [1.69, 5.98, 33.01], [3.76, 4.13, 46.72], [5.17, 2.18, 45.38], [3.76, 0.22, 43.91], [5.17, 2.17, 42.52], [3.76, 4.13, 41.08], [5.18, 2.19, 39.67], [3.77, 4.14, 38.23], [5.15, 2.09, 36.92], [3.78, 4.1, 35.44], [3.76, 0.22, 46.72], [5.17, 6.09, 45.38], [3.76, 4.13, 43.91], [5.17, 6.09, 42.52], [3.76, 0.22, 41.08], [5.18, 6.08, 39.67], [3.74, 0.21, 38.32], [5.15, 6.19, 36.85], [3.79, 0.39, 35.05], [0.93, 4.13, 46.72], [2.34, 2.18, 45.38], [0.93, 0.22, 43.91], [2.35, 2.17, 42.52], [0.93, 4.13, 41.08], [2.34, 2.2, 39.66], [0.94, 4.15, 38.22], [2.39, 2.11, 36.8], [1.03, 4.1, 35.54], [0.93, 0.22, 46.72], [2.34, 6.09, 45.38], [0.93, 4.13, 43.91], [2.35, 6.09, 42.52], [0.93, 0.22, 41.08], [2.34, 6.06, 39.66], [0.96, 0.2, 38.3], [2.42, 6.17, 36.72], [0.89, 0.24, 35.58]], "relaxed_positions_A": [[4.27, 6.91, 7.04], [4.22, 3.0, 7.05], [2.29, 7.8, 7.16], [0.54, 3.89, 7.16], [5.07, 1.15, 8.26], [3.42, 5.06, 8.26], [1.41, 4.34, 8.94], [1.42, 0.43, 8.94], [2.55, 2.39, 9.1], [0.28, 6.3, 9.11], [3.2, 7.55, 10.18], [5.29, 3.63, 10.19], [4.22, 5.57, 10.28], [4.27, 1.66, 10.28], [0.56, 0.9, 10.89], [2.26, 4.81, 10.89], [3.55, 2.05, 12.22], [4.94, 5.96, 12.22], [1.36, 2.69, 12.35], [1.47, 6.61, 12.35], [4.3, 4.28, 13.9], [4.19, 0.37, 13.9], [2.11, 4.93, 14.03], [0.72, 1.01, 14.03], [5.14, 6.1, 15.27], [3.35, 2.19, 15.27], [1.44, 1.35, 15.98], [1.39, 5.27, 15.98], [2.45, 7.21, 16.14], [0.38, 3.3, 16.14], [3.21, 4.62, 17.07], [5.28, 0.71, 17.07], [4.22, 2.66, 17.22], [4.27, 6.57, 17.22], [0.52, 5.74, 17.94], [2.31, 1.83, 17.94], [3.55, 6.91, 19.18], [4.94, 3.0, 19.18], [1.36, 7.56, 19.31], [1.47, 3.65, 19.31], [4.3, 1.32, 20.86], [4.19, 5.23, 20.86], [2.11, 1.97, 20.99], [0.72, 5.88, 20.99], [5.14, 3.14, 22.23], [3.35, 7.05, 22.23], [1.44, 6.22, 22.94], [1.39, 2.31, 22.94], [2.45, 4.26, 23.1], [0.38, 0.34, 23.1], [3.21, 1.66, 24.03], [5.28, 5.58, 24.03], [4.22, 7.52, 24.18], [4.27, 3.61, 24.18], [0.52, 2.78, 24.9], [2.31, 6.69, 24.9], [3.55, 3.95, 26.14], [4.94, 0.04, 26.14], [1.36, 4.6, 26.27], [1.47, 0.69, 26.27], [4.3, 6.18, 27.82], [4.19, 2.27, 27.82], [2.11, 6.83, 27.94], [0.72, 2.92, 27.94], [5.0, 0.15, 29.22], [3.44, 3.99, 29.35], [1.46, 3.39, 29.86], [1.28, 7.21, 29.84], [2.23, 1.36, 30.46], [0.35, 5.24, 29.81], [2.95, 6.57, 31.11], [5.34, 2.4, 31.13], [4.37, 4.57, 31.39], [4.15, 0.59, 31.25], [0.34, 7.39, 31.87], [1.94, 3.9, 31.95], [3.47, 0.68, 33.37], [5.33, 4.04, 34.47], [1.18, 1.97, 32.89], [1.72, 6.01, 33.01], [3.77, 4.14, 46.82], [5.19, 2.18, 45.48], [3.77, 0.22, 44.01], [5.19, 2.18, 42.63], [3.77, 4.14, 41.19], [5.19, 2.19, 39.71], [3.78, 4.16, 38.22], [5.17, 2.1, 36.93], [3.82, 4.1, 35.41], [3.77, 0.22, 46.82], [5.19, 6.09, 45.48], [3.77, 4.14, 44.01], [5.19, 6.09, 42.63], [3.77, 0.22, 41.19], [5.19, 6.07, 39.7], [3.76, 0.21, 38.3], [5.17, 6.18, 36.85], [3.81, 0.39, 35.06], [0.94, 4.14, 46.82], [2.36, 2.18, 45.48], [0.94, 0.22, 44.01], [2.36, 2.18, 42.63], [0.94, 4.14, 41.19], [2.36, 2.19, 39.71], [0.96, 4.15, 38.25], [2.42, 2.13, 36.8], [1.06, 4.11, 35.56], [0.94, 0.22, 46.82], [2.36, 6.09, 45.48], [0.94, 4.14, 44.01], [2.36, 6.09, 42.63], [0.94, 0.22, 41.19], [2.36, 6.08, 39.71], [0.97, 0.21, 38.33], [2.45, 6.17, 36.71], [0.92, 0.25, 35.6]], "largest_force_eV_per_A": 0.035}, "notes_on_the_results": {"warnings": ["The Fermi level has reached r²SCAN's own conduction band, whose carriers hold it back, so the barriers are less sure. The edges are read just behind the relaxed atoms.", "The joined cell has rearranged, moving an atom of O in Pb₂O₃ by 1.7 Å, and another search could end elsewhere.", "The crystals have begun to react or mix, and the values include that. These atoms have lost at least half of their shortest bonds to their own crystal, and are bonded to the other: 1 O of Pb₂O₃ (from Pb to Al)."]}, "run_times": ["structure search with the learned potential PET-MAD and D3 (116 atoms): 193 s on 16 vCPUs (Intel Xeon).", "r²SCAN+rVV10 potentials and edges of a bulk crystal in our DFT code (20 atoms): 25 s on 16 vCPUs (Intel Xeon).", "HSE06 band edges of a bulk crystal in our DFT code (20 atoms): 13 s on 60 vCPUs (AMD EPYC).", "r²SCAN+rVV10 relaxation of a slab in our DFT code, 3 runs (36 to 116 atoms): 42 to 296 s each on 16 vCPUs (AMD EPYC).", "r²SCAN+rVV10 single point of a slab in our DFT code, 3 runs (36 to 116 atoms): 26 to 202 s each on 16 vCPUs (AMD EPYC)."]}